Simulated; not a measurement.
{"series": "Thermal ALD from NiCp(NO) and Si2Cl6 and then H2", "what_changes": "the film or its face", "about": "These values are gathered from the members' own records, and the series may have further members that aren't given here. A pair of members is compared in the methods that have both. The methods disagree on it if two put it in opposite orders, each by more than any stated margin, and it's otherwise too close to tell if one is within that margin. Signs are counted likewise. A percentage is null where the mean size is within the margin. Agreement between methods doesn't show that they're right.", "quantities": [{"quantity": "the lowest temperature at which the precursor by itself goes on depositing its metal, or a carbide, nitride, oxide or phosphide of it, in K", "methods_and_checks": ["Our own mean-field simulations of thermal ALD on one face of the film, every 25 °C from 50 to 650 °C, with rate constants from plane-wave DFT: rev-vdW-DF2's structures and vibrations, and each functional's single points. Doses are 10 Pa of the precursor for 2 s and 100 Pa of each co-reactant for 10 s. optB88-vdW is close kin to rev-vdW-DF2, and RPBE has no dispersion, which can give a molecule a false barrier to landing. The model has only the film's own surface and buries free carbon only where a quantity says so, so it can miss the decomposition that ends a real window. It assumes that by-products never return, so that an uphill cycle can run, that a dose of Si or B limits itself, and that just one layer of a compound film can react in a cycle, and mixes freely. It also assumes that H and a co-reactant's own species don't crowd the precursor's, though in DFT's layers they do. Many windows rest on that, so a note gives rev-vdW-DF2's value with shared crowding where it differs. Each cycle has its own list of steps, whose choice can change a carbon-bearing precursor's growth hundreds of times, and decide whether there is any. A full layer can jam, since a step's products need their whole size in it, which can give a false lack of growth. Growth can be very sensitive to those sizes: making one residue 7% smaller cut one cycle's a hundredfold, and giving fragments that differ only in H their own sizes, in place of one, moved some onsets by over 200 K, in several functionals alike. Growth counts as the film's where it's near its composition, the precursor doesn't go on depositing with its residues, and no one foreign solid stays favoured, with over one atom a nm² of its foreign elements on the face, through all the doses (in unlimited growth, the precursor's) of the last cycle, or of most of the last ones where they swing. One usually is after some dose, so a real film may be impure. Growth doesn't count as self-limited where a longer dose of the precursor, or of a co-reactant with Al or Zn, was found to raise the deposit steeply, to several layers. All four functionals put every checked deposition from a halide, a carbonyl or RuO4 too far uphill, by about half of its enthalpy's mean size, so a lack of growth, or etching, may be false even where they agree. This model missed our pass mark against published processes (70% of each outcome right, and temperatures within 50 K, better than guessing their median and 75% in order). So did an earlier version, whose cases guided its changes. It ran at its own doses, on flat faces, and is fitted to no case, but wasn't built blind to any. Growth counted, self-limited or not, at any temperature that the paper tried, unless one foreign solid stayed favoured. The figures are rev-vdW-DF2's. Its new cases are too few for a pass. Of 6 processes that grew the metal, it grew it in 3, but all of those are just old cases with one more dose. In 6 that grew an oxide or a nitride, it grew no metal, but nothing else either. For 7 precursors, its temperatures of decomposition were a mean 219 K from the published ones (42% of the absolute temperature; +162 K with its sign), or 120 K (23%; +40 K) if their carbon can become graphite, against 85 K for guessing their median. Many of the published ones are only upper bounds, and one is disputed. On the old cases, which are no test of the changes, it grew the metal in 19 of the 24 that did (RPBE in 4, and rev-vdW-DF2 in 2 if every adsorbate crowds every other), and wrongly in 3 of the 11 that didn't. It was off by 78 K (16%; +58 K) in 18 lowest reported temperatures of growth, against 47 K for guessing, and by 267 K (50%; +255 K) in 8 of decomposition, or 126 K (24%; +37 K) with graphite, against 86 K. Temperatures outside 50 to 650 °C count as those ends, and without graphite 9 of the 15 precursors didn't decompose below 650 °C. Most of the processes that grew the metal burn the ligands of Ru, Rh or Ir, and none confirms the model's growth from a chloride, or of a silicide or an aluminide. The model also missed our pass mark on published processes for Co, Cu, Ni, Pt, W and four nitrides, with no silicide or aluminide among them. They were listed beforehand, but the model was then changed after runs on closely related cycles, and a few weren't calculated. In rev-vdW-DF2 it grew the metal in 13 of 15 that did (7 if every adsorbate crowds every other, and 4 in RPBE), though two of those were only a Cu precursor's own decomposition. The count stayed at 13 until more of nitrogen's steps were added, which made it 14, but that came after these results had been seen, so the gain is no test. It grew the metal in just 2 of 12 more that had been set aside as poorer tests. It grew a conducting nitride in 2 of 10 that did, and only from 450 °C. Of 28 that gave an oxide, another nitride or nothing, it wrongly grew the conductor in 11 (4 with that crowding), and nothing in 14. With O₂ or O₃ as the only co-reactant, all 12 processes of Co, Cu, Ni and W really gave oxides, but it gave the metal in 7. It was off by a mean 122 K (23% of the absolute temperature; +89 K with its sign) in 11 lowest reported temperatures of growth, most of all on the nitrides, against 79 K for guessing their median. In 11 temperatures of decomposition, many only bounds and none on Cu or Ni, it was off by 264 K (51%; +264 K), or 135 K (26%; +84 K) with graphite, against 66 K. Those figures count as 650 °C the 2 that didn't grow below that, and the 7 that didn't decompose (1 with graphite)."], "members": [{"member": "NiSi(010)", "note": "With shared crowding, 848 K. Any metal from the precursor by itself grows at this compound face's rates, though it would soon cover the face, so such growth may be false. The precursor's carbon has no sink in the model's main runs, so any that stays shuts the face, and limits the growth by assumption. A lack of deposition by the precursor alone, or a window's upper end, is therefore no sign that it's stable. In the other limit, if its carbon can also become graphite with no barrier, which may be too easy, the precursor alone still stops up to 650 °C in rev-vdW-DF2. Other residues, or fragments that don't reach bare C, can still shut the face, so that is no sign of stability either. Near or below the simulated amounts of O*, DFT's layers rebuild the face or react, so their saturation is unsure, and a real face may go on reacting.", "rev-vdW-DF2": 823.0, "r²SCAN+rVV10": 873.0, "optB88-vdW": 823.0, "RPBE": 823.0}, {"member": "NiSi(111)", "note": "No temperature can be given in rev-vdW-DF2, r²SCAN+rVV10, optB88-vdW and RPBE. With shared crowding, 823 K. The precursor's carbon has no sink in the model's main runs, so any that stays shuts the face, and limits the growth by assumption. A lack of deposition by the precursor alone, or a window's upper end, is therefore no sign that it's stable. In the other limit, if its carbon can also become graphite with no barrier, which may be too easy, the precursor alone still stops up to 650 °C in rev-vdW-DF2. Other residues, or fragments that don't reach bare C, can still shut the face, so that is no sign of stability either. Near or below the simulated amounts of N* and O*, DFT's layers rebuild the face or react, so their saturation is unsure, and a real face may go on reacting."}, {"member": "NiSi₂(111)", "note": "No temperature can be given in r²SCAN+rVV10, optB88-vdW and RPBE. Any metal from the precursor by itself grows at this compound face's rates, though it would soon cover the face, so such growth may be false. The precursor's carbon has no sink in the model's main runs, so any that stays shuts the face, and limits the growth by assumption. A lack of deposition by the precursor alone, or a window's upper end, is therefore no sign that it's stable. In the other limit, if its carbon can also become graphite with no barrier, which may be too easy, the precursor alone still stops up to 650 °C in rev-vdW-DF2. Other residues, or fragments that don't reach bare C, can still shut the face, so that is no sign of stability either. Near or below the simulated amounts of N* and O*, DFT's layers rebuild the face or react, so their saturation is unsure, and a real face may go on reacting.", "rev-vdW-DF2": 923.0}, {"member": "δ-Ni₂Si(100)", "note": "No temperature can be given in rev-vdW-DF2, r²SCAN+rVV10, optB88-vdW and RPBE. With shared crowding, 798 K. As the precursor lands, a ligand already lets go of much of its hold on the metal, so its binding includes that, and its first barriers aren't those of the whole molecule. Whether a search finds such a form is partly chance, and can make similar precursors' binding differ by over 2 eV. The precursor's carbon has no sink in the model's main runs, so any that stays shuts the face, and limits the growth by assumption. A lack of deposition by the precursor alone, or a window's upper end, is therefore no sign that it's stable. In the other limit, if its carbon can also become graphite with no barrier, which may be too easy, the precursor alone first goes on depositing at 475 °C in rev-vdW-DF2. Only bare C atoms and chains become graphite, so any other fragments can jam the face, and delay that by over 100 K."}]}, {"quantity": "the lowest temperature at which one dose of the precursor by itself leaves a C atom a nm² in broken ligands, in K", "methods_and_checks": ["Our own mean-field simulations of thermal ALD on one face of the film, every 25 °C from 50 to 650 °C, with rate constants from plane-wave DFT: rev-vdW-DF2's structures and vibrations, and each functional's single points. Doses are 10 Pa of the precursor for 2 s and 100 Pa of each co-reactant for 10 s. optB88-vdW is close kin to rev-vdW-DF2, and RPBE has no dispersion, which can give a molecule a false barrier to landing. The model has only the film's own surface and buries free carbon only where a quantity says so, so it can miss the decomposition that ends a real window. It assumes that by-products never return, so that an uphill cycle can run, that a dose of Si or B limits itself, and that just one layer of a compound film can react in a cycle, and mixes freely. It also assumes that H and a co-reactant's own species don't crowd the precursor's, though in DFT's layers they do. Many windows rest on that, so a note gives rev-vdW-DF2's value with shared crowding where it differs. Each cycle has its own list of steps, whose choice can change a carbon-bearing precursor's growth hundreds of times, and decide whether there is any. A full layer can jam, since a step's products need their whole size in it, which can give a false lack of growth. Growth can be very sensitive to those sizes: making one residue 7% smaller cut one cycle's a hundredfold, and giving fragments that differ only in H their own sizes, in place of one, moved some onsets by over 200 K, in several functionals alike. Growth counts as the film's where it's near its composition, the precursor doesn't go on depositing with its residues, and no one foreign solid stays favoured, with over one atom a nm² of its foreign elements on the face, through all the doses (in unlimited growth, the precursor's) of the last cycle, or of most of the last ones where they swing. One usually is after some dose, so a real film may be impure. Growth doesn't count as self-limited where a longer dose of the precursor, or of a co-reactant with Al or Zn, was found to raise the deposit steeply, to several layers. All four functionals put every checked deposition from a halide, a carbonyl or RuO4 too far uphill, by about half of its enthalpy's mean size, so a lack of growth, or etching, may be false even where they agree. This model missed our pass mark against published processes (70% of each outcome right, and temperatures within 50 K, better than guessing their median and 75% in order). So did an earlier version, whose cases guided its changes. It ran at its own doses, on flat faces, and is fitted to no case, but wasn't built blind to any. Growth counted, self-limited or not, at any temperature that the paper tried, unless one foreign solid stayed favoured. The figures are rev-vdW-DF2's. Its new cases are too few for a pass. Of 6 processes that grew the metal, it grew it in 3, but all of those are just old cases with one more dose. In 6 that grew an oxide or a nitride, it grew no metal, but nothing else either. For 7 precursors, its temperatures of decomposition were a mean 219 K from the published ones (42% of the absolute temperature; +162 K with its sign), or 120 K (23%; +40 K) if their carbon can become graphite, against 85 K for guessing their median. Many of the published ones are only upper bounds, and one is disputed. On the old cases, which are no test of the changes, it grew the metal in 19 of the 24 that did (RPBE in 4, and rev-vdW-DF2 in 2 if every adsorbate crowds every other), and wrongly in 3 of the 11 that didn't. It was off by 78 K (16%; +58 K) in 18 lowest reported temperatures of growth, against 47 K for guessing, and by 267 K (50%; +255 K) in 8 of decomposition, or 126 K (24%; +37 K) with graphite, against 86 K. Temperatures outside 50 to 650 °C count as those ends, and without graphite 9 of the 15 precursors didn't decompose below 650 °C. Most of the processes that grew the metal burn the ligands of Ru, Rh or Ir, and none confirms the model's growth from a chloride, or of a silicide or an aluminide. The model also missed our pass mark on published processes for Co, Cu, Ni, Pt, W and four nitrides, with no silicide or aluminide among them. They were listed beforehand, but the model was then changed after runs on closely related cycles, and a few weren't calculated. In rev-vdW-DF2 it grew the metal in 13 of 15 that did (7 if every adsorbate crowds every other, and 4 in RPBE), though two of those were only a Cu precursor's own decomposition. The count stayed at 13 until more of nitrogen's steps were added, which made it 14, but that came after these results had been seen, so the gain is no test. It grew the metal in just 2 of 12 more that had been set aside as poorer tests. It grew a conducting nitride in 2 of 10 that did, and only from 450 °C. Of 28 that gave an oxide, another nitride or nothing, it wrongly grew the conductor in 11 (4 with that crowding), and nothing in 14. With O₂ or O₃ as the only co-reactant, all 12 processes of Co, Cu, Ni and W really gave oxides, but it gave the metal in 7. It was off by a mean 122 K (23% of the absolute temperature; +89 K with its sign) in 11 lowest reported temperatures of growth, most of all on the nitrides, against 79 K for guessing their median. In 11 temperatures of decomposition, many only bounds and none on Cu or Ni, it was off by 264 K (51%; +264 K), or 135 K (26%; +84 K) with graphite, against 66 K. Those figures count as 650 °C the 2 that didn't grow below that, and the 7 that didn't decompose (1 with graphite)."], "members": [{"member": "NiSi(010)", "note": "Perhaps lower in rev-vdW-DF2, r²SCAN+rVV10, optB88-vdW and RPBE. With shared crowding, 498 K. Any metal from the precursor by itself grows at this compound face's rates, though it would soon cover the face, so such growth may be false. The precursor's carbon has no sink in the model's main runs, so any that stays shuts the face, and limits the growth by assumption. A lack of deposition by the precursor alone, or a window's upper end, is therefore no sign that it's stable. In the other limit, if its carbon can also become graphite with no barrier, which may be too easy, the precursor alone still stops up to 650 °C in rev-vdW-DF2. Other residues, or fragments that don't reach bare C, can still shut the face, so that is no sign of stability either. Near or below the simulated amounts of O*, DFT's layers rebuild the face or react, so their saturation is unsure, and a real face may go on reacting.", "rev-vdW-DF2": 323.0, "r²SCAN+rVV10": 323.0, "optB88-vdW": 323.0, "RPBE": 323.0}, {"member": "NiSi(111)", "note": "With shared crowding, 548 K. The precursor's carbon has no sink in the model's main runs, so any that stays shuts the face, and limits the growth by assumption. A lack of deposition by the precursor alone, or a window's upper end, is therefore no sign that it's stable. In the other limit, if its carbon can also become graphite with no barrier, which may be too easy, the precursor alone still stops up to 650 °C in rev-vdW-DF2. Other residues, or fragments that don't reach bare C, can still shut the face, so that is no sign of stability either. Near or below the simulated amounts of N* and O*, DFT's layers rebuild the face or react, so their saturation is unsure, and a real face may go on reacting.", "rev-vdW-DF2": 373.0, "r²SCAN+rVV10": 373.0, "optB88-vdW": 373.0, "RPBE": 448.0}, {"member": "NiSi₂(111)", "note": "Perhaps lower in rev-vdW-DF2, r²SCAN+rVV10 and optB88-vdW. With shared crowding, 498 K. Any metal from the precursor by itself grows at this compound face's rates, though it would soon cover the face, so such growth may be false. The precursor's carbon has no sink in the model's main runs, so any that stays shuts the face, and limits the growth by assumption. A lack of deposition by the precursor alone, or a window's upper end, is therefore no sign that it's stable. In the other limit, if its carbon can also become graphite with no barrier, which may be too easy, the precursor alone still stops up to 650 °C in rev-vdW-DF2. Other residues, or fragments that don't reach bare C, can still shut the face, so that is no sign of stability either. Near or below the simulated amounts of N* and O*, DFT's layers rebuild the face or react, so their saturation is unsure, and a real face may go on reacting.", "rev-vdW-DF2": 323.0, "r²SCAN+rVV10": 323.0, "optB88-vdW": 323.0, "RPBE": 548.0}, {"member": "δ-Ni₂Si(100)", "note": "With shared crowding, 473 K. As the precursor lands, a ligand already lets go of much of its hold on the metal, so its binding includes that, and its first barriers aren't those of the whole molecule. Whether a search finds such a form is partly chance, and can make similar precursors' binding differ by over 2 eV. The precursor's carbon has no sink in the model's main runs, so any that stays shuts the face, and limits the growth by assumption. A lack of deposition by the precursor alone, or a window's upper end, is therefore no sign that it's stable. In the other limit, if its carbon can also become graphite with no barrier, which may be too easy, the precursor alone first goes on depositing at 475 °C in rev-vdW-DF2. Only bare C atoms and chains become graphite, so any other fragments can jam the face, and delay that by over 100 K.", "rev-vdW-DF2": 398.0, "r²SCAN+rVV10": 423.0, "optB88-vdW": 373.0, "RPBE": 373.0}], "agreement": {"margin": 25.0, "all methods but RPBE": {"on_each_member's_sign": {"agree": 4, "disagree": 0}, "on_each_pair's_order": {"agree": 4, "disagree": 0, "too_close_to_tell": 2}}, "all methods": {"on_each_member's_sign": {"agree": 4, "disagree": 0}, "on_each_pair's_order": {"agree": 2, "disagree": 3, "too_close_to_tell": 1}}, "r²SCAN+rVV10 against rev-vdW-DF2": {"on_each_member's_sign": {"agree": 4, "disagree": 0}, "on_each_pair's_order": {"agree": 4, "disagree": 0, "too_close_to_tell": 2}, "mean_difference": 6.25, "mean_absolute_difference_as_percent_of_the_mean_size": 1.8, "mean_absolute_difference_in_changes_between_members_as_percent_of_their_mean_size": 27.3}, "optB88-vdW against rev-vdW-DF2": {"on_each_member's_sign": {"agree": 4, "disagree": 0}, "on_each_pair's_order": {"agree": 4, "disagree": 0, "too_close_to_tell": 2}, "mean_difference": -6.25, "mean_absolute_difference_as_percent_of_the_mean_size": 1.8, "mean_absolute_difference_in_changes_between_members_as_percent_of_their_mean_size": 27.3}, "RPBE against rev-vdW-DF2": {"on_each_member's_sign": {"agree": 4, "disagree": 0}, "on_each_pair's_order": {"agree": 2, "disagree": 2, "too_close_to_tell": 2}, "mean_difference": 68.8, "mean_absolute_difference_as_percent_of_the_mean_size": 22.9, "mean_absolute_difference_in_changes_between_members_as_percent_of_their_mean_size": 300.0}}}, {"quantity": "the lowest temperature at which the precursor by itself goes on depositing if its carbon can also become graphite with no barrier, in K", "methods_and_checks": ["Our own mean-field simulations of thermal ALD on one face of the film, every 25 °C from 50 to 650 °C, with rate constants from plane-wave DFT: rev-vdW-DF2's structures and vibrations, and each functional's single points. Doses are 10 Pa of the precursor for 2 s and 100 Pa of each co-reactant for 10 s. optB88-vdW is close kin to rev-vdW-DF2, and RPBE has no dispersion, which can give a molecule a false barrier to landing. The model has only the film's own surface and buries free carbon only where a quantity says so, so it can miss the decomposition that ends a real window. It assumes that by-products never return, so that an uphill cycle can run, that a dose of Si or B limits itself, and that just one layer of a compound film can react in a cycle, and mixes freely. It also assumes that H and a co-reactant's own species don't crowd the precursor's, though in DFT's layers they do. Many windows rest on that, so a note gives rev-vdW-DF2's value with shared crowding where it differs. Each cycle has its own list of steps, whose choice can change a carbon-bearing precursor's growth hundreds of times, and decide whether there is any. A full layer can jam, since a step's products need their whole size in it, which can give a false lack of growth. Growth can be very sensitive to those sizes: making one residue 7% smaller cut one cycle's a hundredfold, and giving fragments that differ only in H their own sizes, in place of one, moved some onsets by over 200 K, in several functionals alike. Growth counts as the film's where it's near its composition, the precursor doesn't go on depositing with its residues, and no one foreign solid stays favoured, with over one atom a nm² of its foreign elements on the face, through all the doses (in unlimited growth, the precursor's) of the last cycle, or of most of the last ones where they swing. One usually is after some dose, so a real film may be impure. Growth doesn't count as self-limited where a longer dose of the precursor, or of a co-reactant with Al or Zn, was found to raise the deposit steeply, to several layers. All four functionals put every checked deposition from a halide, a carbonyl or RuO4 too far uphill, by about half of its enthalpy's mean size, so a lack of growth, or etching, may be false even where they agree. This model missed our pass mark against published processes (70% of each outcome right, and temperatures within 50 K, better than guessing their median and 75% in order). So did an earlier version, whose cases guided its changes. It ran at its own doses, on flat faces, and is fitted to no case, but wasn't built blind to any. Growth counted, self-limited or not, at any temperature that the paper tried, unless one foreign solid stayed favoured. The figures are rev-vdW-DF2's. Its new cases are too few for a pass. Of 6 processes that grew the metal, it grew it in 3, but all of those are just old cases with one more dose. In 6 that grew an oxide or a nitride, it grew no metal, but nothing else either. For 7 precursors, its temperatures of decomposition were a mean 219 K from the published ones (42% of the absolute temperature; +162 K with its sign), or 120 K (23%; +40 K) if their carbon can become graphite, against 85 K for guessing their median. Many of the published ones are only upper bounds, and one is disputed. On the old cases, which are no test of the changes, it grew the metal in 19 of the 24 that did (RPBE in 4, and rev-vdW-DF2 in 2 if every adsorbate crowds every other), and wrongly in 3 of the 11 that didn't. It was off by 78 K (16%; +58 K) in 18 lowest reported temperatures of growth, against 47 K for guessing, and by 267 K (50%; +255 K) in 8 of decomposition, or 126 K (24%; +37 K) with graphite, against 86 K. Temperatures outside 50 to 650 °C count as those ends, and without graphite 9 of the 15 precursors didn't decompose below 650 °C. Most of the processes that grew the metal burn the ligands of Ru, Rh or Ir, and none confirms the model's growth from a chloride, or of a silicide or an aluminide. The model also missed our pass mark on published processes for Co, Cu, Ni, Pt, W and four nitrides, with no silicide or aluminide among them. They were listed beforehand, but the model was then changed after runs on closely related cycles, and a few weren't calculated. In rev-vdW-DF2 it grew the metal in 13 of 15 that did (7 if every adsorbate crowds every other, and 4 in RPBE), though two of those were only a Cu precursor's own decomposition. The count stayed at 13 until more of nitrogen's steps were added, which made it 14, but that came after these results had been seen, so the gain is no test. It grew the metal in just 2 of 12 more that had been set aside as poorer tests. It grew a conducting nitride in 2 of 10 that did, and only from 450 °C. Of 28 that gave an oxide, another nitride or nothing, it wrongly grew the conductor in 11 (4 with that crowding), and nothing in 14. With O₂ or O₃ as the only co-reactant, all 12 processes of Co, Cu, Ni and W really gave oxides, but it gave the metal in 7. It was off by a mean 122 K (23% of the absolute temperature; +89 K with its sign) in 11 lowest reported temperatures of growth, most of all on the nitrides, against 79 K for guessing their median. In 11 temperatures of decomposition, many only bounds and none on Cu or Ni, it was off by 264 K (51%; +264 K), or 135 K (26%; +84 K) with graphite, against 66 K. Those figures count as 650 °C the 2 that didn't grow below that, and the 7 that didn't decompose (1 with graphite)."], "members": [{"member": "NiSi(010)", "note": "No temperature can be given in rev-vdW-DF2, r²SCAN+rVV10, optB88-vdW and RPBE. Any metal from the precursor by itself grows at this compound face's rates, though it would soon cover the face, so such growth may be false. The precursor's carbon has no sink in the model's main runs, so any that stays shuts the face, and limits the growth by assumption. A lack of deposition by the precursor alone, or a window's upper end, is therefore no sign that it's stable. In the other limit, if its carbon can also become graphite with no barrier, which may be too easy, the precursor alone still stops up to 650 °C in rev-vdW-DF2. Other residues, or fragments that don't reach bare C, can still shut the face, so that is no sign of stability either. Near or below the simulated amounts of O*, DFT's layers rebuild the face or react, so their saturation is unsure, and a real face may go on reacting."}, {"member": "NiSi(111)", "note": "No temperature can be given in rev-vdW-DF2, r²SCAN+rVV10, optB88-vdW and RPBE. With shared crowding, 798 K. The precursor's carbon has no sink in the model's main runs, so any that stays shuts the face, and limits the growth by assumption. A lack of deposition by the precursor alone, or a window's upper end, is therefore no sign that it's stable. In the other limit, if its carbon can also become graphite with no barrier, which may be too easy, the precursor alone still stops up to 650 °C in rev-vdW-DF2. Other residues, or fragments that don't reach bare C, can still shut the face, so that is no sign of stability either. Near or below the simulated amounts of N* and O*, DFT's layers rebuild the face or react, so their saturation is unsure, and a real face may go on reacting."}, {"member": "NiSi₂(111)", "note": "No temperature can be given in rev-vdW-DF2, optB88-vdW and RPBE. With shared crowding, 898 K. Any metal from the precursor by itself grows at this compound face's rates, though it would soon cover the face, so such growth may be false. The precursor's carbon has no sink in the model's main runs, so any that stays shuts the face, and limits the growth by assumption. A lack of deposition by the precursor alone, or a window's upper end, is therefore no sign that it's stable. In the other limit, if its carbon can also become graphite with no barrier, which may be too easy, the precursor alone still stops up to 650 °C in rev-vdW-DF2. Other residues, or fragments that don't reach bare C, can still shut the face, so that is no sign of stability either. Near or below the simulated amounts of N* and O*, DFT's layers rebuild the face or react, so their saturation is unsure, and a real face may go on reacting.", "r²SCAN+rVV10": 923.0}, {"member": "δ-Ni₂Si(100)", "note": "With shared crowding, 723 K. As the precursor lands, a ligand already lets go of much of its hold on the metal, so its binding includes that, and its first barriers aren't those of the whole molecule. Whether a search finds such a form is partly chance, and can make similar precursors' binding differ by over 2 eV. The precursor's carbon has no sink in the model's main runs, so any that stays shuts the face, and limits the growth by assumption. A lack of deposition by the precursor alone, or a window's upper end, is therefore no sign that it's stable. In the other limit, if its carbon can also become graphite with no barrier, which may be too easy, the precursor alone first goes on depositing at 475 °C in rev-vdW-DF2. Only bare C atoms and chains become graphite, so any other fragments can jam the face, and delay that by over 100 K.", "rev-vdW-DF2": 748.0, "r²SCAN+rVV10": 748.0, "optB88-vdW": 748.0, "RPBE": 698.0}]}, {"quantity": "the width of the film's window of self-limited growth up to 400 °C, in K (25 for each temperature in it)", "methods_and_checks": ["Our own mean-field simulations of thermal ALD on one face of the film, every 25 °C from 50 to 650 °C, with rate constants from plane-wave DFT: rev-vdW-DF2's structures and vibrations, and each functional's single points. Doses are 10 Pa of the precursor for 2 s and 100 Pa of each co-reactant for 10 s. optB88-vdW is close kin to rev-vdW-DF2, and RPBE has no dispersion, which can give a molecule a false barrier to landing. The model has only the film's own surface and buries free carbon only where a quantity says so, so it can miss the decomposition that ends a real window. It assumes that by-products never return, so that an uphill cycle can run, that a dose of Si or B limits itself, and that just one layer of a compound film can react in a cycle, and mixes freely. It also assumes that H and a co-reactant's own species don't crowd the precursor's, though in DFT's layers they do. Many windows rest on that, so a note gives rev-vdW-DF2's value with shared crowding where it differs. Each cycle has its own list of steps, whose choice can change a carbon-bearing precursor's growth hundreds of times, and decide whether there is any. A full layer can jam, since a step's products need their whole size in it, which can give a false lack of growth. Growth can be very sensitive to those sizes: making one residue 7% smaller cut one cycle's a hundredfold, and giving fragments that differ only in H their own sizes, in place of one, moved some onsets by over 200 K, in several functionals alike. Growth counts as the film's where it's near its composition, the precursor doesn't go on depositing with its residues, and no one foreign solid stays favoured, with over one atom a nm² of its foreign elements on the face, through all the doses (in unlimited growth, the precursor's) of the last cycle, or of most of the last ones where they swing. One usually is after some dose, so a real film may be impure. Growth doesn't count as self-limited where a longer dose of the precursor, or of a co-reactant with Al or Zn, was found to raise the deposit steeply, to several layers. All four functionals put every checked deposition from a halide, a carbonyl or RuO4 too far uphill, by about half of its enthalpy's mean size, so a lack of growth, or etching, may be false even where they agree. This model missed our pass mark against published processes (70% of each outcome right, and temperatures within 50 K, better than guessing their median and 75% in order). So did an earlier version, whose cases guided its changes. It ran at its own doses, on flat faces, and is fitted to no case, but wasn't built blind to any. Growth counted, self-limited or not, at any temperature that the paper tried, unless one foreign solid stayed favoured. The figures are rev-vdW-DF2's. Its new cases are too few for a pass. Of 6 processes that grew the metal, it grew it in 3, but all of those are just old cases with one more dose. In 6 that grew an oxide or a nitride, it grew no metal, but nothing else either. For 7 precursors, its temperatures of decomposition were a mean 219 K from the published ones (42% of the absolute temperature; +162 K with its sign), or 120 K (23%; +40 K) if their carbon can become graphite, against 85 K for guessing their median. Many of the published ones are only upper bounds, and one is disputed. On the old cases, which are no test of the changes, it grew the metal in 19 of the 24 that did (RPBE in 4, and rev-vdW-DF2 in 2 if every adsorbate crowds every other), and wrongly in 3 of the 11 that didn't. It was off by 78 K (16%; +58 K) in 18 lowest reported temperatures of growth, against 47 K for guessing, and by 267 K (50%; +255 K) in 8 of decomposition, or 126 K (24%; +37 K) with graphite, against 86 K. Temperatures outside 50 to 650 °C count as those ends, and without graphite 9 of the 15 precursors didn't decompose below 650 °C. Most of the processes that grew the metal burn the ligands of Ru, Rh or Ir, and none confirms the model's growth from a chloride, or of a silicide or an aluminide. The model also missed our pass mark on published processes for Co, Cu, Ni, Pt, W and four nitrides, with no silicide or aluminide among them. They were listed beforehand, but the model was then changed after runs on closely related cycles, and a few weren't calculated. In rev-vdW-DF2 it grew the metal in 13 of 15 that did (7 if every adsorbate crowds every other, and 4 in RPBE), though two of those were only a Cu precursor's own decomposition. The count stayed at 13 until more of nitrogen's steps were added, which made it 14, but that came after these results had been seen, so the gain is no test. It grew the metal in just 2 of 12 more that had been set aside as poorer tests. It grew a conducting nitride in 2 of 10 that did, and only from 450 °C. Of 28 that gave an oxide, another nitride or nothing, it wrongly grew the conductor in 11 (4 with that crowding), and nothing in 14. With O₂ or O₃ as the only co-reactant, all 12 processes of Co, Cu, Ni and W really gave oxides, but it gave the metal in 7. It was off by a mean 122 K (23% of the absolute temperature; +89 K with its sign) in 11 lowest reported temperatures of growth, most of all on the nitrides, against 79 K for guessing their median. In 11 temperatures of decomposition, many only bounds and none on Cu or Ni, it was off by 264 K (51%; +264 K), or 135 K (26%; +84 K) with graphite, against 66 K. Those figures count as 650 °C the 2 that didn't grow below that, and the 7 that didn't decompose (1 with graphite)."], "members": [{"member": "NiSi(010)", "note": "Any metal from the precursor by itself grows at this compound face's rates, though it would soon cover the face, so such growth may be false. The precursor's carbon has no sink in the model's main runs, so any that stays shuts the face, and limits the growth by assumption. A lack of deposition by the precursor alone, or a window's upper end, is therefore no sign that it's stable. In the other limit, if its carbon can also become graphite with no barrier, which may be too easy, the precursor alone still stops up to 650 °C in rev-vdW-DF2. Other residues, or fragments that don't reach bare C, can still shut the face, so that is no sign of stability either. Near or below the simulated amounts of O*, DFT's layers rebuild the face or react, so their saturation is unsure, and a real face may go on reacting.", "rev-vdW-DF2": 0.0, "r²SCAN+rVV10": 0.0, "optB88-vdW": 0.0, "RPBE": 0.0}, {"member": "NiSi(111)", "note": "The precursor's carbon has no sink in the model's main runs, so any that stays shuts the face, and limits the growth by assumption. A lack of deposition by the precursor alone, or a window's upper end, is therefore no sign that it's stable. In the other limit, if its carbon can also become graphite with no barrier, which may be too easy, the precursor alone still stops up to 650 °C in rev-vdW-DF2. Other residues, or fragments that don't reach bare C, can still shut the face, so that is no sign of stability either. Near or below the simulated amounts of N* and O*, DFT's layers rebuild the face or react, so their saturation is unsure, and a real face may go on reacting.", "rev-vdW-DF2": 0.0, "r²SCAN+rVV10": 0.0, "optB88-vdW": 0.0, "RPBE": 0.0}, {"member": "NiSi₂(111)", "note": "Any metal from the precursor by itself grows at this compound face's rates, though it would soon cover the face, so such growth may be false. The precursor's carbon has no sink in the model's main runs, so any that stays shuts the face, and limits the growth by assumption. A lack of deposition by the precursor alone, or a window's upper end, is therefore no sign that it's stable. In the other limit, if its carbon can also become graphite with no barrier, which may be too easy, the precursor alone still stops up to 650 °C in rev-vdW-DF2. Other residues, or fragments that don't reach bare C, can still shut the face, so that is no sign of stability either. Near or below the simulated amounts of N* and O*, DFT's layers rebuild the face or react, so their saturation is unsure, and a real face may go on reacting.", "rev-vdW-DF2": 0.0, "r²SCAN+rVV10": 0.0, "optB88-vdW": 0.0, "RPBE": 0.0}, {"member": "δ-Ni₂Si(100)", "note": "With shared crowding, 0 K. At 275 °C rev-vdW-DF2 favours solid C after NiCp(NO), by 0.43 eV an atom; and C after Si2Cl6, by 0.52 eV an atom. The model keeps such atoms on top, for another dose to remove, so a real film may be less pure, or that solid. As the precursor lands, a ligand already lets go of much of its hold on the metal, so its binding includes that, and its first barriers aren't those of the whole molecule. Whether a search finds such a form is partly chance, and can make similar precursors' binding differ by over 2 eV. The precursor's carbon has no sink in the model's main runs, so any that stays shuts the face, and limits the growth by assumption. A lack of deposition by the precursor alone, or a window's upper end, is therefore no sign that it's stable. In the other limit, if its carbon can also become graphite with no barrier, which may be too easy, the precursor alone first goes on depositing at 475 °C in rev-vdW-DF2. Only bare C atoms and chains become graphite, so any other fragments can jam the face, and delay that by over 100 K. In rev-vdW-DF2 at 275 °C more of the metal goes into Ni31Si12 than into Ni2Si. It counts as the film because the whole deposit is within 9 at.% of its composition. At 125 °C in r²SCAN+rVV10; 375 °C in optB88-vdW the cycles don't settle, but swing, and their mean is given. Such swings need the model's uniform layer, and may not be real. In rev-vdW-DF2 at 200 to 225 °C a dose converts or removes nearly all of the main solid in the one layer within reach, so with a deeper reach it might go on.", "rev-vdW-DF2": 275.0, "r²SCAN+rVV10": 250.0, "optB88-vdW": 250.0, "RPBE": 0.0}], "agreement": {"margin": 25.0, "all methods but RPBE": {"on_each_member's_sign": {"agree": 1, "disagree": 0, "too_close_to_tell": 3}, "on_each_pair's_order": {"agree": 3, "disagree": 0, "too_close_to_tell": 3}}, "all methods": {"on_each_member's_sign": {"agree": 0, "disagree": 0, "too_close_to_tell": 4}, "on_each_pair's_order": {"agree": 0, "disagree": 0, "too_close_to_tell": 6}}, "r²SCAN+rVV10 against rev-vdW-DF2": {"on_each_member's_sign": {"agree": 1, "disagree": 0, "too_close_to_tell": 3}, "on_each_pair's_order": {"agree": 3, "disagree": 0, "too_close_to_tell": 3}, "mean_difference": -6.25, "mean_absolute_difference_as_percent_of_the_mean_size": 9.1, "mean_absolute_difference_in_changes_between_members_as_percent_of_their_mean_size": 9.1}, "optB88-vdW against rev-vdW-DF2": {"on_each_member's_sign": {"agree": 1, "disagree": 0, "too_close_to_tell": 3}, "on_each_pair's_order": {"agree": 3, "disagree": 0, "too_close_to_tell": 3}, "mean_difference": -6.25, "mean_absolute_difference_as_percent_of_the_mean_size": 9.1, "mean_absolute_difference_in_changes_between_members_as_percent_of_their_mean_size": 9.1}, "RPBE against rev-vdW-DF2": {"on_each_member's_sign": {"agree": 0, "disagree": 0, "too_close_to_tell": 4}, "on_each_pair's_order": {"agree": 0, "disagree": 0, "too_close_to_tell": 6}, "mean_difference": -68.8, "mean_absolute_difference_as_percent_of_the_mean_size": 100.0, "mean_absolute_difference_in_changes_between_members_as_percent_of_their_mean_size": 100.0}}}]}